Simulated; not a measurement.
{"property": "wetting of a surface by a metal: the energies of its first pseudomorphic layers", "metal": "Mo", "substrate": "Ta(100)", "series": ["Whole layers on Ta(100), by the metal", "Whole layers of Mo, by the substrate"], "slab": "The slab was cut from the bulk crystal, and its lowest 2 atoms are held. Its cell has 10 atoms.", "method": "Plane-wave PAW DFT, with a dipole correction, a 15×15 k-mesh and 0.15 eV of Gaussian smearing, from which the energies are extrapolated to none. r²SCAN+rVV10 (cutoff 450 eV) chose the structures. PBEsol (420 eV), rev-vdW-DF2 (420 eV) and RPBE (420 eV) relaxed those again wherever they give a value, with no wider search. Each of these has its own lattice constant. In the DFT code each final energy had a search for lower electronic states with collinear spins, which doesn't try every magnetic order. There is no spin–orbit, zero-point or thermal term, and no vibrations were calculated. The free atom is in each method's lowest state, which needn't be the real atom's.", "search": "Each layer has one atom in the face's smallest cell. It was relaxed from each deep hollow of the best stack so far. Each method then relaxed the best again from a shifted start with no symmetry, while the other places may be saddles. The buried layer began as the first, with its atom and the substrate's top one swapped. The face's smallest cell allows nothing with a longer period, such as a slightly denser or looser layer, a dislocation, a ripple, or an alloy or antiferromagnetic order within a layer, any of which could lie lower. The clean face is unreconstructed too, which favours wetting where the real one reconstructs.", "definitions": "A layer's energy is the best stack's with it less the best without it, for each atom, over the unstrained bulk metal. If the first is negative, a whole layer is lower than large islands on this bare surface, so the metal wets it in equilibrium. If it's positive, this pseudomorphic layer alone doesn't wet.", "known_errors": "This method missed our own mark against measurements. In r²SCAN+rVV10 the first layer's sign gave the observed growth in 29 of 35 pairs, and wrongly said 'wets' in 1 and 'does not wet' in 5, while guessing that metals alone are wetted gets 29. Most of the latter misses are cobalt's. Real growth needn't be in equilibrium, and no nitride or carbide was among those pairs. On twelve of their own faces, metals' layers, which should be zero, were within 0.04 eV of it (about 1% of their cohesive energies). The smallest cell can hold a layer that isn't stable. Growing a stack layer by layer can miss a lower one. ", "layers'_energies_over_the_bulk_metal_eV": {"layer 1": {"r²SCAN+rVV10": 0.18, "PBEsol": 0.21, "rev-vdW-DF2": 0.2, "RPBE": 0.15}, "layer 2": {"r²SCAN+rVV10": 0.1, "PBEsol": 0.09, "rev-vdW-DF2": 0.08, "RPBE": 0.1}, "layer 3": {"r²SCAN+rVV10": 0.21, "PBEsol": 0.19, "rev-vdW-DF2": 0.19, "RPBE": 0.2}}, "agreement_on_the_sign": {"layer 1": "all 4 methods agree", "layer 2": "all 4 methods agree", "layer 3": "all 4 methods agree"}, "first_layer's_change_of_the_surface_energy_J_per_m2": {"r²SCAN+rVV10": 0.27, "PBEsol": 0.32, "rev-vdW-DF2": 0.29, "RPBE": 0.22}, "first_layer's_binding_against_free_atoms_eV": {"r²SCAN+rVV10": 5.81, "PBEsol": 6.9, "rev-vdW-DF2": 6.56, "RPBE": 5.5}, "first_layer_buried_under_the_substrate's_top_layer_over_lying_on_it_eV": {"r²SCAN+rVV10": -0.47, "PBEsol": -0.48, "rev-vdW-DF2": -0.47, "RPBE": -0.42}, "free_atom's_unpaired_electrons": {"r²SCAN+rVV10": 6.0, "PBEsol": 6.0, "rev-vdW-DF2": 6.0, "RPBE": 6.0}, "bulk_metal_cohesive_energy_eV": {"r²SCAN+rVV10": 5.99, "PBEsol": 7.12, "rev-vdW-DF2": 6.76, "RPBE": 5.65}, "in_r²SCAN+rVV10": {"surface_cell_ang": [[3.294, 0.0], [0.0, 3.294]], "bulk_metal": "bcc, with a = 3.143 Å", "principal_strains_of_the_layers_percent": {"against its own bcc (100)": [4.8, 4.8]}, "clean_slab": {"work_function_eV": 3.91}, "with 1 layer": {"neighbours_beneath_from_the_first_layer_up": ["4 Ta at 2.67 Å and 1 Ta at 3.01 Å, and straight above Ta at a depth of 3.01 Å"], "bader_charges_from_the_first_layer_up_e": [-0.5], "Hirshfeld_moments_from_the_first_layer_up_muB": [0.86], "top_layer's_d_band_centre_within_-10_to_8_eV_of_the_Fermi_level_eV": 0.24, "work_function_eV": 3.72, "atoms_ang": ["Ta 0.000 0.000 2.000", "Ta 1.647 1.647 3.647", "Ta 0.000 0.000 5.258", "Ta 1.647 1.647 6.950", "Ta 0.000 0.000 8.576", "Ta 1.647 1.647 10.226", "Ta 0.000 0.000 11.905", "Ta 1.647 1.647 13.517", "Ta 0.000 0.000 15.162", "Ta 1.647 1.647 16.866", "Mo 3.294 3.294 18.174"]}, "with 2 layers": {"neighbours_beneath_from_the_first_layer_up": ["4 Ta at 2.85 Å and 1 Ta at 3.29 Å, and straight above Ta at a depth of 3.29 Å", "4 Mo at 2.66 Å and 1 Ta at 2.93 Å, and straight above Ta at a depth of 2.93 Å"], "bader_charges_from_the_first_layer_up_e": [-0.2, -0.17], "Hirshfeld_moments_from_the_first_layer_up_muB": [-0.18, 0.9], "top_layer's_d_band_centre_within_-10_to_8_eV_of_the_Fermi_level_eV": -0.05, "work_function_eV": 3.91, "atoms_ang": ["Ta 0.000 0.000 2.000", "Ta 1.647 1.647 3.647", "Ta 0.000 0.000 5.257", "Ta 1.647 1.647 6.948", "Ta 0.000 0.000 8.590", "Ta 1.647 1.647 10.229", "Ta 0.000 0.000 11.892", "Ta 1.647 1.647 13.554", "Ta 0.000 0.000 15.162", "Ta 1.647 1.647 16.804", "Mo 3.294 3.294 18.452", "Mo 4.941 4.941 19.730"]}, "with 3 layers": {"neighbours_beneath_from_the_first_layer_up": ["4 Ta at 2.78 Å and 1 Ta at 3.18 Å, and straight above Ta at a depth of 3.18 Å", "4 Mo at 2.83 Å and 1 Ta at 3.13 Å, and straight above Ta at a depth of 3.13 Å", "4 Mo at 2.66 Å and 1 Mo at 2.88 Å, and straight above Mo at a depth of 2.88 Å"], "bader_charges_from_the_first_layer_up_e": [-0.25, 0.04, -0.14], "Hirshfeld_moments_from_the_first_layer_up_muB": [0.15, -0.22, 1.07], "top_layer's_d_band_centre_within_-10_to_8_eV_of_the_Fermi_level_eV": -0.01, "work_function_eV": 3.82, "atoms_ang": ["Ta 0.000 0.000 2.000", "Ta 1.647 1.647 3.647", "Ta 0.000 0.000 5.257", "Ta 1.647 1.647 6.948", "Ta 0.000 0.000 8.581", "Ta 1.647 1.647 10.232", "Ta 0.000 0.000 11.893", "Ta 1.647 1.647 13.529", "Ta 0.000 0.000 15.165", "Ta 1.647 1.647 16.823", "Mo 3.294 3.294 18.344", "Mo 4.941 4.941 19.948", "Mo 6.588 6.588 21.223"]}, "with the buried layer": {"top_atoms_ang": ["Ta 1.647 1.647 13.505", "Ta 0.000 0.000 15.191", "Mo 1.647 1.647 16.810", "Ta 3.294 3.294 18.151"]}}, "run_times": ["r²SCAN+rVV10 relaxation of a bulk metal in the DFT code, 2 runs (1 atoms): 9 to 12 s each on 8 vCPUs (AMD EPYC).", "r²SCAN+rVV10 relaxation of a clean slab (10 atoms): 170 s on 16 vCPUs (AMD EPYC).", "r²SCAN+rVV10 relaxation of whole layers, with the search for lower states, in the DFT code, 4 runs (11 to 13 atoms): 202 to 493 s each on 8 vCPUs (AMD EPYC).", "r²SCAN+rVV10 relaxation of whole layers from a shifted start, with no symmetry, in the DFT code, 8 runs (11 to 13 atoms): 82 to 1,028 s each on 8 vCPUs (AMD EPYC, Intel Xeon).", "PBEsol relaxation of a bulk metal in the DFT code, 2 runs (1 atoms): 7 to 8 s each on 8 vCPUs (AMD EPYC).", "PBEsol relaxation of a clean slab (10 atoms): 13 s on 16 vCPUs (AMD EPYC).", "PBEsol relaxation of whole layers, with the search for lower states, in the DFT code, 4 runs (11 to 13 atoms): 103 to 260 s each on 8 vCPUs (AMD EPYC).", "PBEsol relaxation of whole layers from a shifted start, with no symmetry, in the DFT code, 4 runs (11 to 13 atoms): 58 to 80 s each on 8 vCPUs (AMD EPYC).", "rev-vdW-DF2 relaxation of a bulk metal in the DFT code, 2 runs (1 atoms): 7 to 11 s each on 8 vCPUs (AMD EPYC).", "rev-vdW-DF2 relaxation of a clean slab (10 atoms): 19 s on 16 vCPUs (AMD EPYC).", "rev-vdW-DF2 relaxation of whole layers, with the search for lower states, in the DFT code, 4 runs (11 to 13 atoms): 116 to 242 s each on 8 vCPUs (AMD EPYC).", "rev-vdW-DF2 relaxation of whole layers from a shifted start, with no symmetry, in the DFT code, 4 runs (11 to 13 atoms): 72 to 111 s each on 8 vCPUs (AMD EPYC).", "RPBE relaxation of a bulk metal in the DFT code, 2 runs (1 atoms): 7 to 9 s each on 8 vCPUs (AMD EPYC).", "RPBE relaxation of a clean slab (10 atoms): 15 s on 16 vCPUs (AMD EPYC).", "RPBE relaxation of whole layers, with the search for lower states, in the DFT code, 4 runs (11 to 13 atoms): 122 to 182 s each on 8 vCPUs (AMD EPYC).", "RPBE relaxation of whole layers from a shifted start, with no symmetry, in the DFT code, 4 runs (11 to 13 atoms): 70 to 279 s each on 8 vCPUs (AMD EPYC).", "r²SCAN+rVV10 single point of a clean slab, with the search for lower states, in the DFT code (10 atoms): 134 s on 16 vCPUs (AMD EPYC).", "r²SCAN+rVV10 states of a free atom in the DFT code (1 atoms): 25 s on 8 vCPUs (AMD EPYC).", "PBEsol single point of a clean slab, with the search for lower states, in the DFT code (10 atoms): 64 s on 16 vCPUs (AMD EPYC).", "PBEsol states of a free atom in the DFT code (1 atoms): 10 s on 8 vCPUs (AMD EPYC).", "rev-vdW-DF2 single point of a clean slab, with the search for lower states, in the DFT code (10 atoms): 68 s on 16 vCPUs (AMD EPYC).", "rev-vdW-DF2 states of a free atom in the DFT code (1 atoms): 18 s on 8 vCPUs (AMD EPYC).", "RPBE single point of a clean slab, with the search for lower states, in the DFT code (10 atoms): 77 s on 16 vCPUs (AMD EPYC).", "RPBE states of a free atom in the DFT code (1 atoms): 9 s on 8 vCPUs (AMD EPYC)."]}